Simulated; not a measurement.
{"material": "P6₃/mmc Hf₃Al₃C₅(0001) on P6₃/mmc SrIn₂P₂(0001)", "family": "metals on semiconductors and insulators", "design": {"substrate": "SrIn2P2", "film": "Hf3Al3C5", "fit": 1}, "method": "One abrupt interface between two stoichiometric slabs in vacuum, at 0 K, with the film strained to the substrate. Indices are on the axes of each space group's standard setting. Each crystal was relaxed beforehand in r²SCAN+rVV10 in VASP. The learned potential PET-MAD ranked its faces and endings, and with D3 chose the arrangement, and but for magnetic metals and some other magnets set the film's thinning and inner displacements and each slab's far face, which DFT holds as they are. r²SCAN+rVV10 in our DFT code (PAW, 480 eV, dipole correction) relaxed up to 6 Å on each side of the interface, and the same atoms of each slab alone, for up to three pairs of endings. The values are those of the pair with the highest work of separation less the cost of its two cuts, which is the potential's less what the bare slabs gain in DFT. Band edges are those of the unstrained bulk crystals in HSE06, plus any spin–orbit shift from r²SCAN in VASP, lined up by the atoms' potentials in each slab's middle, and followed to the interface along any field there.", "check_against_measurements": {"summary": "The barriers were compared with published measurements on 249 pairs, whatever face was measured and with a pair's two barriers related by its measured gap, and were 0.45 eV off for electrons and 0.53 for holes (root mean square), with the largest misses on wide gaps. Their differences between two substrates under one metal beat predicting none, though for electrons only narrowly without the gaps of over 5 eV, but those between two metals on one substrate didn't: they were 0.44 eV off against 0.38, though 70% of those measured at 0.2 eV or more had the right sign. The works were compared with those of 62 pairs, mostly from liquid drops on ceramics or glass and then raised by 28% (the median by which the solid metals' calculated surface energies exceed their liquids' measured surface tensions), and were 0.76 J/m² too high on average, most of all on nitrides, SiC and diamond, and their differences were worse than predicting none (1.04 against 0.54 J/m²). The dipole is unchecked. Where two metals' barriers were calculated to differ by 0.65 eV or more, the measured difference was typically a third of that, so a ranking of metals is the calculation's, and may not hold in real contacts. The 25 electron barriers that were calculated at 0.6 eV or less, with 1.5 eV or more for holes, were 0.5 eV too low on average. About a fifth of the library was added after this comparison: most of its magnets, ordered alloys and semimetals, every crystal of over 24 atoms, and those with Pr, Nd or a noble gas. Eleven electron barriers with those metals, seven of them Cr's, were then 0.77 eV off, or 0.43 without Cr on BN, which was 2.2 eV too low. Three more were stopped unfinished.", "properties": {"electron barrier": {"bar": "missed, with an error in a change of substrate of 0.63 eV, against a bar of 0.40 and 1.31 for predicting no change", "least_change_taken_as_resolved": "0.65 eV"}, "hole barrier": {"bar": "missed, with an error in a change of substrate of 0.80 eV, against a bar of 0.40 and 1.71 for predicting no change", "least_change_taken_as_resolved": "0.8 eV"}}, "failed": {"a barrier's change between two metals on one substrate": "an error of 0.44 eV, against a bar of 0.40 and 0.38 for predicting no change", "work of separation": "an error in a change of 1.04 J/m², against a bar of 0.45 and 0.54 for predicting no change"}}, "known_limit": "Against measurements of liquid metals on crystals with a gap, this method's works of separation did worse than predicting no change. They are those of ideal, clean faces, and can be many times the measured ones, above all on diamond, SiC and nitrides.", "warnings": ["Nothing tests how far the two crystals would react in time, or whether this interface could be grown. Other faces, endings or oxygen contents can give very different values."], "caution": "Some of these results are doubtful; see the notes after them.", "substrate": {"formula": "SrIn2P2", "space_group": "P6_3/mmc", "lattice_lengths_A": [4.108, 4.108, 17.88], "face": "(0001)", "cells_in_the_ending": 1, "outer_planes_before_relaxing": "In, P at 1.1 Å", "on_the_relaxed_bare_face": "each element's outermost atom lies at a depth of 0.0 Å for In, 1.6 Å for P and 3.7 Å for Sr", "hse06_gap_eV": 1.0, "r2scan_rvv10_gap_without_spin_orbit_coupling_eV": 0.78, "spin_orbit_coupling_included": true, "bare_ionisation_energy_eV": 4.54, "bare_electron_affinity_eV": 3.54}, "film": {"formula": "Hf3Al3C5", "space_group": "P6_3/mmc", "lattice_lengths_A": [3.312, 3.312, 27.327], "face": "(0001)", "cells_in_the_ending": 1, "outer_planes_before_relaxing": "Al, C at 0.7 Å, Hf at 2.2 Å", "on_the_relaxed_bare_face": "each element's outermost atom lies at a depth of 0.0 Å for Al, 0.5 Å for C and 2.2 Å for Hf", "note": "The lattice lengths are the unstrained crystal's, and the bare levels the strained film's.", "bare_work_function_eV": 2.77}, "fit": "13 cells of Hf₃Al₃C₅(0001) on 9 of SrIn₂P₂(0001), with [2-750] along [11-20], in 131.5 Å² and 278 atoms; the film is strained by +3.2% and +3.2% in the plane and −1.6% along its normal", "values": {"electron_barrier_eV": 0.89, "hole_barrier_eV": 0.11, "work_of_separation_J_per_m2": 2.06, "shortest_distance_across_A": 2.55, "interface_dipole_eV": -1.66}, "standard_errors": {"electron_barrier_eV": 0.2, "hole_barrier_eV": 0.2, "interface_dipole_eV": 0.2}, "definitions": {"electron_barrier_eV": "The substrate's conduction edge less the Fermi level.", "hole_barrier_eV": "The Fermi level less the substrate's valence edge.", "work_of_separation_J_per_m2": "The energy to part the interface into two relaxed slabs, with the film still strained.", "shortest_distance_across_A": "The shortest distance between an atom of the substrate and one of the film.", "interface_dipole_eV": "How far joining raises the film's levels against the substrate's, from where a common vacuum level puts them.", "standard_errors": "Rough allowances for tied endings, a field in a slab, charge in r²SCAN's bands or a semimetal's gap on the k-mesh. They aren't statistical, and leave out the method's own error."}, "search": ["the learned potential PET-MAD, with D3's dispersion, relaxed 32 placings of 2 pairs of endings, and has a work of separation of 1.99 J/m² for this one", "SrIn₂P₂ ends, before relaxing and in one cell of its face, in In, P at 1.1 Å", "Hf₃Al₃C₅ ends, before relaxing and in one cell of its face, in Al, C at 0.7 Å, Hf at 2.2 Å"], "other_endings": ["in the same DFT with Hf₃Al₃C₅ ending in AlC, Al at 2.0 Å, C at 2.7 Å, which ranks 0.76 J/m² behind: electron barrier 0.27 eV, hole barrier 0.73 eV, dipole +0.83 eV and work of separation 1.33 J/m², with a bare work function of 4.64 eV for Hf₃Al₃C₅ and C–In nearest across (its joined cell's furthest atom, of In, moved 0.29 Å; less sure, for a field in a slab and states deep in a bare slab's gap)"], "bonding": "shortest distance across 2.55 Å (Al–P, the film's atom first); contacts within 1.17 times their covalent radii and 0.7 Å of both atoms' shortest: Al–P 0.8 per nm² at 2.55 Å, Al–In 6.8 per nm² at 2.66–2.92 Å", "structure": {"cell_A": [[12.323, 0.0, 0.0], [-6.161, 10.672, 0.0], [0.0, 0.0, 51.84]], "symbols": "In P Sr P In In P Sr P In In P Sr P In In P Sr P In In P Sr P In In P Sr P In In P Sr P In In P Sr P In In P Sr P In In P Sr P In In P Sr P In In P Sr P In In P Sr P In In P Sr P In In P Sr P In In P Sr P In In P Sr P In In P Sr P In In P Sr P In In P Sr P In In P Sr P In In P Sr P In In P Sr P In In P Sr P In In P Sr P In In P Sr P In In P Sr P In Al C Al C Hf C Hf C Hf C Al Al C Al C Hf C Hf C Hf C Al Al C Al C Hf C Hf C Hf C Al Al C Al C Hf C Hf C Hf C Al Al C Al C Hf C Hf C Hf C Al Al C Al C Hf C Hf C Hf C Al Al C Al C Hf C Hf C Hf C Al Al C Al C Hf C Hf C Hf C Al Al C Al C Hf C Hf C Hf C Al Al C Al C Hf C Hf C Hf C Al Al C Al C Hf C Hf C Hf C Al Al C Al C Hf C Hf C Hf C Al Al C Al C Hf C Hf C Hf C Al", "substrate_atoms": 135, "positions_from_the_learned_potential_A": [[2.05, 1.19, 6.66], [0.0, 2.37, 7.87], [0.0, 0.0, 9.8], [2.05, 1.19, 11.78], [0.0, 2.37, 12.92], [0.0, 2.37, 15.69], [2.05, 1.19, 16.83], [0.0, 0.0, 18.77], [0.0, 2.37, 20.72], [2.05, 1.19, 21.86], [2.05, 1.19, 24.63], [0.0, 2.37, 25.77], [-6.1, 10.66, 27.72], [2.12, 1.14, 29.72], [0.05, 2.43, 30.75], [-0.0, 4.74, 6.66], [-2.05, 5.93, 7.87], [-2.05, 3.56, 9.8], [0.0, 4.74, 11.78], [-2.05, 5.93, 12.92], [-2.05, 5.93, 15.69], [0.0, 4.74, 16.83], [-2.05, 3.56, 18.77], [-2.05, 5.93, 20.72], [0.0, 4.74, 21.86], [0.0, 4.74, 24.63], [-2.05, 5.93, 25.77], [10.26, 3.56, 27.7], [0.0, 4.74, 29.48], [-2.03, 5.86, 30.74], [-2.05, 8.3, 6.66], [-4.11, 9.49, 7.87], [-4.11, 7.12, 9.8], [-2.05, 8.3, 11.78], [-4.11, 9.49, 12.92], [-4.11, 9.49, 15.69], [-2.05, 8.3, 16.83], [-4.11, 7.11, 18.77], [-4.11, 9.49, 20.72], [-2.05, 8.3, 21.86], [-2.05, 8.3, 24.63], [-4.11, 9.49, 25.77], [8.17, 7.07, 27.72], [-2.12, 8.22, 29.53], [-4.1, 9.36, 30.9], [6.16, 1.19, 6.66], [4.11, 2.37, 7.87], [4.11, 0.0, 9.8], [6.16, 1.19, 11.78], [4.11, 2.37, 12.92], [4.11, 2.37, 15.69], [6.16, 1.19, 16.83], [4.11, -0.0, 18.77], [4.11, 2.37, 20.72], [6.16, 1.19, 21.86], [6.16, 1.19, 24.63], [4.11, 2.37, 25.77], [-2.08, 10.63, 27.77], [6.17, 1.2, 30.77], [3.93, 2.65, 30.92], [4.11, 4.74, 6.66], [2.05, 5.93, 7.87], [2.05, 3.56, 9.8], [4.11, 4.74, 11.78], [2.05, 5.93, 12.92], [2.05, 5.93, 15.69], [4.11, 4.74, 16.83], [2.05, 3.56, 18.77], [2.05, 5.93, 20.72], [4.11, 4.74, 21.86], [4.11, 4.74, 24.63], [2.05, 5.93, 25.77], [2.06, 3.54, 27.7], [4.08, 4.84, 29.54], [1.98, 5.94, 30.74], [2.05, 8.3, 6.66], [0.0, 9.49, 7.87], [0.0, 7.12, 9.8], [2.05, 8.3, 11.78], [0.0, 9.49, 12.92], [0.0, 9.49, 15.69], [2.05, 8.3, 16.83], [0.0, 7.11, 18.77], [0.0, 9.49, 20.72], [2.05, 8.3, 21.86], [2.05, 8.3, 24.63], [0.0, 9.49, 25.77], [0.0, 7.12, 27.7], [2.04, 8.37, 29.7], [-0.14, 9.19, 30.92], [10.27, 1.19, 6.66], [8.22, 2.37, 7.87], [8.22, 0.0, 9.8], [10.27, 1.19, 11.78], [8.22, 2.37, 12.92], [8.22, 2.37, 15.69], [10.27, 1.19, 16.83], [8.22, -0.0, 18.77], [8.22, 2.37, 20.72], [10.27, 1.19, 21.86], [10.27, 1.19, 24.63], [8.22, 2.37, 25.77], [8.26, 0.0, 27.77], [10.37, 1.16, 29.54], [8.55, 2.4, 30.92], [8.21, 4.74, 6.66], [6.16, 5.93, 7.87], [6.16, 3.56, 9.8], [8.22, 4.74, 11.78], [6.16, 5.93, 12.92], [6.16, 5.93, 15.69], [8.22, 4.74, 16.83], [6.16, 3.56, 18.77], [6.16, 5.93, 20.72], [8.22, 4.74, 21.86], [8.22, 4.74, 24.63], [6.16, 5.93, 25.77], [6.14, 3.59, 27.77], [8.16, 4.7, 29.7], [6.07, 5.97, 30.9], [6.16, 8.3, 6.66], [4.11, 9.49, 7.87], [4.11, 7.12, 9.8], [6.16, 8.3, 11.78], [4.11, 9.49, 12.92], [4.11, 9.49, 15.69], [6.16, 8.3, 16.83], [4.11, 7.11, 18.77], [4.11, 9.49, 20.72], [6.16, 8.3, 21.86], [6.16, 8.3, 24.63], [4.11, 9.49, 25.77], [4.08, 7.17, 27.72], [6.15, 8.3, 29.63], [4.19, 9.54, 30.9], [7.59, 2.56, 45.18], [5.69, 3.11, 45.0], [5.69, 3.12, 43.04], [7.59, 2.57, 42.15], [6.17, 1.2, 40.79], [5.69, 3.11, 39.52], [7.59, 2.57, 38.2], [6.17, 1.2, 36.87], [5.69, 3.11, 35.61], [7.51, 2.62, 34.16], [6.17, 1.2, 33.33], [5.22, 5.03, 45.18], [3.32, 5.57, 45.0], [3.32, 5.58, 43.04], [5.22, 5.03, 42.15], [3.8, 3.66, 40.79], [3.32, 5.58, 39.52], [5.22, 5.03, 38.2], [3.78, 3.65, 36.86], [3.34, 5.55, 35.61], [5.18, 4.99, 34.23], [3.76, 3.58, 33.41], [4.27, 1.74, 45.18], [2.37, 2.29, 45.0], [2.38, 2.29, 43.04], [4.27, 1.75, 42.15], [2.85, 0.38, 40.79], [2.38, 2.29, 39.52], [4.27, 1.74, 38.2], [2.85, 0.37, 36.86], [2.36, 2.29, 35.62], [4.26, 1.66, 34.16], [2.82, 0.29, 33.46], [2.85, 7.49, 45.18], [0.95, 8.04, 45.0], [0.95, 8.04, 43.04], [2.85, 7.49, 42.15], [1.43, 6.12, 40.79], [0.95, 8.04, 39.52], [2.85, 7.49, 38.2], [1.43, 6.12, 36.85], [0.97, 8.02, 35.62], [2.92, 7.51, 34.12], [1.49, 6.1, 33.36], [1.9, 4.21, 45.18], [0.0, 4.75, 45.0], [0.01, 4.76, 43.04], [1.9, 4.21, 42.15], [0.48, 2.84, 40.79], [0.01, 4.75, 39.52], [1.9, 4.21, 38.19], [0.48, 2.84, 36.85], [0.01, 4.75, 35.58], [1.89, 4.16, 34.17], [0.43, 2.8, 33.36], [0.95, 0.92, 45.18], [11.38, 1.47, 45.0], [11.38, 1.47, 43.04], [0.95, 0.93, 42.15], [5.69, 10.23, 40.79], [11.38, 1.47, 39.52], [0.95, 0.93, 38.2], [5.69, 10.23, 36.87], [11.35, 1.47, 35.61], [0.94, 0.86, 34.12], [5.61, 10.19, 33.42], [0.48, 9.95, 45.18], [-1.42, 10.5, 45.0], [-1.42, 10.5, 43.04], [0.48, 9.96, 42.15], [-0.94, 8.58, 40.79], [-1.42, 10.5, 39.52], [0.48, 9.95, 38.2], [-0.92, 8.58, 36.85], [-1.41, 10.5, 35.62], [0.57, 10.0, 34.16], [-0.85, 8.59, 33.4], [-0.47, 6.67, 45.18], [-2.37, 7.22, 45.0], [-2.36, 7.22, 43.04], [-0.47, 6.67, 42.15], [-1.89, 5.3, 40.79], [-2.36, 7.22, 39.52], [-0.46, 6.67, 38.19], [-1.89, 5.31, 36.84], [-2.35, 7.25, 35.61], [-0.42, 6.69, 34.17], [-1.9, 5.37, 33.36], [-1.42, 3.39, 45.18], [9.01, 3.93, 45.0], [9.01, 3.94, 43.04], [-1.42, 3.39, 42.15], [9.48, 2.02, 40.79], [9.01, 3.93, 39.52], [-1.41, 3.39, 38.19], [9.48, 2.04, 36.86], [9.01, 3.95, 35.62], [-1.44, 3.42, 34.17], [9.44, 2.1, 33.41], [9.96, 0.1, 45.18], [8.06, 0.65, 45.0], [8.06, 0.65, 43.04], [9.96, 0.1, 42.15], [2.37, 9.41, 40.79], [8.06, 0.65, 39.52], [9.96, 0.11, 38.21], [2.38, 9.41, 36.86], [8.06, 0.65, 35.61], [9.95, 0.16, 34.23], [2.48, 9.43, 33.45], [-2.84, 9.13, 45.18], [-4.74, 9.68, 45.0], [-4.73, 9.68, 43.04], [-2.84, 9.13, 42.15], [-4.26, 7.76, 40.79], [-4.73, 9.68, 39.52], [-2.83, 9.13, 38.21], [-4.25, 7.77, 36.86], [-4.75, 9.68, 35.65], [-2.78, 9.13, 34.23], [-4.25, 7.86, 33.41], [8.53, 5.85, 45.18], [6.64, 6.39, 45.0], [6.64, 6.4, 43.04], [8.54, 5.85, 42.15], [7.11, 4.48, 40.79], [6.64, 6.4, 39.52], [8.54, 5.85, 38.2], [7.11, 4.48, 36.86], [6.65, 6.41, 35.65], [8.49, 5.9, 34.12], [7.05, 4.57, 33.45], [6.16, 8.31, 45.18], [4.27, 8.86, 45.0], [4.27, 8.86, 43.04], [6.17, 8.31, 42.15], [4.74, 6.94, 40.79], [4.27, 8.86, 39.52], [6.17, 8.31, 38.22], [4.74, 6.94, 36.86], [4.28, 8.85, 35.65], [6.17, 8.31, 34.17], [4.82, 6.9, 33.42]], "relaxed_positions_A": [[2.05, 1.19, 6.66], [0.0, 2.37, 7.87], [0.0, 0.0, 9.8], [2.05, 1.19, 11.78], [0.0, 2.37, 12.92], [0.0, 2.37, 15.69], [2.05, 1.19, 16.83], [0.0, 0.0, 18.77], [0.0, 2.37, 20.72], [2.05, 1.19, 21.86], [2.05, 1.19, 24.63], [0.0, 2.37, 25.77], [-6.09, 10.68, 27.68], [2.14, 1.11, 29.76], [0.07, 2.44, 30.73], [-0.0, 4.74, 6.66], [-2.05, 5.93, 7.87], [-2.05, 3.56, 9.8], [0.0, 4.74, 11.78], [-2.05, 5.93, 12.92], [-2.05, 5.93, 15.69], [0.0, 4.74, 16.83], [-2.05, 3.56, 18.77], [-2.05, 5.93, 20.72], [0.0, 4.74, 21.86], [0.0, 4.74, 24.63], [-2.05, 5.93, 25.77], [10.25, 3.56, 27.69], [0.0, 4.74, 29.45], [-2.03, 5.84, 30.73], [-2.05, 8.3, 6.66], [-4.11, 9.49, 7.87], [-4.11, 7.12, 9.8], [-2.05, 8.3, 11.78], [-4.11, 9.49, 12.92], [-4.11, 9.49, 15.69], [-2.05, 8.3, 16.83], [-4.11, 7.11, 18.77], [-4.11, 9.49, 20.72], [-2.05, 8.3, 21.86], [-2.05, 8.3, 24.63], [-4.11, 9.49, 25.77], [8.19, 7.05, 27.68], [-2.12, 8.2, 29.51], [-4.15, 9.27, 30.85], [6.16, 1.19, 6.66], [4.11, 2.37, 7.87], [4.11, 0.0, 9.8], [6.16, 1.19, 11.78], [4.11, 2.37, 12.92], [4.11, 2.37, 15.69], [6.16, 1.19, 16.83], [4.11, 0.0, 18.77], [4.11, 2.37, 20.72], [6.16, 1.19, 21.86], [6.16, 1.19, 24.63], [4.11, 2.37, 25.77], [-2.08, 10.62, 27.76], [6.16, 1.19, 30.77], [3.92, 2.66, 30.91], [4.11, 4.74, 6.66], [2.05, 5.93, 7.87], [2.05, 3.56, 9.8], [4.11, 4.74, 11.78], [2.05, 5.93, 12.92], [2.05, 5.93, 15.69], [4.11, 4.74, 16.83], [2.05, 3.56, 18.77], [2.05, 5.93, 20.72], [4.11, 4.74, 21.86], [4.11, 4.74, 24.63], [2.05, 5.93, 25.77], [2.06, 3.54, 27.69], [4.05, 4.85, 29.51], [1.96, 5.96, 30.73], [2.05, 8.3, 6.66], [0.0, 9.49, 7.87], [0.0, 7.12, 9.8], [2.05, 8.3, 11.78], [0.0, 9.49, 12.92], [0.0, 9.49, 15.69], [2.05, 8.3, 16.83], [0.0, 7.11, 18.77], [0.0, 9.49, 20.72], [2.05, 8.3, 21.86], [2.05, 8.3, 24.63], [0.0, 9.49, 25.77], [0.01, 7.13, 27.69], [2.07, 8.41, 29.75], [-0.16, 9.19, 30.9], [10.27, 1.19, 6.66], [8.22, 2.37, 7.87], [8.22, 0.0, 9.8], [10.27, 1.19, 11.78], [8.22, 2.37, 12.92], [8.22, 2.37, 15.69], [10.27, 1.19, 16.83], [8.22, 0.0, 18.77], [8.22, 2.37, 20.72], [10.27, 1.19, 21.86], [10.27, 1.19, 24.63], [8.22, 2.37, 25.77], [8.27, 0.01, 27.76], [10.39, 1.18, 29.51], [8.56, 2.39, 30.9], [8.21, 4.74, 6.66], [6.16, 5.93, 7.87], [6.16, 3.56, 9.8], [8.22, 4.74, 11.78], [6.16, 5.93, 12.92], [6.16, 5.93, 15.69], [8.22, 4.74, 16.83], [6.16, 3.56, 18.77], [6.16, 5.93, 20.72], [8.22, 4.74, 21.86], [8.22, 4.74, 24.63], [6.16, 5.93, 25.77], [6.13, 3.6, 27.76], [8.12, 4.71, 29.75], [6.0, 6.07, 30.86], [6.16, 8.3, 6.66], [4.11, 9.49, 7.87], [4.11, 7.12, 9.8], [6.16, 8.3, 11.78], [4.11, 9.49, 12.92], [4.11, 9.49, 15.69], [6.16, 8.3, 16.83], [4.11, 7.11, 18.77], [4.11, 9.49, 20.72], [6.16, 8.3, 21.86], [6.16, 8.3, 24.63], [4.11, 9.49, 25.77], [4.07, 7.17, 27.68], [6.16, 8.3, 29.46], [4.32, 9.55, 30.86], [7.58, 2.57, 45.21], [5.69, 3.11, 45.02], [5.69, 3.12, 43.06], [7.59, 2.57, 42.18], [6.16, 1.2, 40.81], [5.69, 3.12, 39.54], [7.59, 2.58, 38.22], [6.16, 1.2, 36.89], [5.68, 3.1, 35.64], [7.53, 2.61, 34.18], [6.17, 1.2, 33.32], [5.21, 5.03, 45.21], [3.32, 5.58, 45.02], [3.32, 5.58, 43.06], [5.22, 5.03, 42.18], [3.79, 3.66, 40.81], [3.32, 5.58, 39.54], [5.22, 5.03, 38.23], [3.79, 3.65, 36.87], [3.33, 5.55, 35.61], [5.2, 4.99, 34.21], [3.76, 3.59, 33.4], [4.27, 1.75, 45.21], [2.37, 2.29, 45.02], [2.37, 2.3, 43.06], [4.27, 1.75, 42.18], [2.85, 0.38, 40.81], [2.37, 2.3, 39.54], [4.27, 1.74, 38.22], [2.85, 0.37, 36.89], [2.35, 2.3, 35.64], [4.27, 1.67, 34.18], [2.82, 0.32, 33.49], [2.84, 7.49, 45.21], [0.95, 8.04, 45.02], [0.95, 8.04, 43.06], [2.85, 7.5, 42.18], [1.42, 6.13, 40.81], [0.95, 8.04, 39.54], [2.85, 7.49, 38.22], [1.43, 6.12, 36.87], [0.96, 8.03, 35.64], [2.91, 7.51, 34.12], [1.47, 6.1, 33.36], [1.9, 4.21, 45.21], [-0.0, 4.76, 45.02], [0.0, 4.76, 43.06], [1.9, 4.21, 42.18], [0.48, 2.84, 40.81], [0.0, 4.76, 39.54], [1.9, 4.21, 38.22], [0.47, 2.84, 36.86], [0.0, 4.76, 35.61], [1.89, 4.17, 34.19], [0.44, 2.81, 33.36], [0.95, 0.93, 45.21], [11.37, 1.47, 45.02], [11.38, 1.48, 43.06], [0.95, 0.93, 42.18], [5.69, 10.23, 40.81], [11.38, 1.48, 39.54], [0.95, 0.93, 38.22], [5.69, 10.23, 36.88], [11.35, 1.48, 35.62], [0.94, 0.86, 34.12], [5.62, 10.17, 33.39], [0.47, 9.96, 45.21], [-1.42, 10.5, 45.02], [-1.42, 10.51, 43.06], [0.48, 9.96, 42.18], [-0.95, 8.59, 40.81], [-1.42, 10.5, 39.54], [0.49, 9.96, 38.22], [-0.92, 8.58, 36.87], [-1.4, 10.5, 35.64], [0.56, 9.98, 34.18], [-0.86, 8.59, 33.4], [-0.47, 6.67, 45.21], [-2.37, 7.22, 45.02], [-2.37, 7.22, 43.06], [-0.47, 6.68, 42.18], [-1.89, 5.3, 40.81], [-2.37, 7.22, 39.54], [-0.47, 6.67, 38.22], [-1.89, 5.31, 36.87], [-2.35, 7.24, 35.62], [-0.43, 6.68, 34.19], [-1.9, 5.35, 33.36], [-1.42, 3.39, 45.21], [9.01, 3.94, 45.02], [9.01, 3.94, 43.06], [-1.42, 3.39, 42.18], [9.48, 2.02, 40.81], [9.01, 3.94, 39.54], [-1.41, 3.39, 38.22], [9.48, 2.04, 36.87], [9.02, 3.95, 35.65], [-1.44, 3.41, 34.19], [9.44, 2.09, 33.4], [9.95, 0.11, 45.21], [8.06, 0.65, 45.02], [8.06, 0.66, 43.06], [9.96, 0.11, 42.18], [2.37, 9.41, 40.81], [8.06, 0.65, 39.54], [9.96, 0.11, 38.23], [2.38, 9.41, 36.89], [8.06, 0.67, 35.64], [9.94, 0.14, 34.21], [2.45, 9.41, 33.49], [-2.84, 9.14, 45.21], [-4.74, 9.68, 45.02], [-4.74, 9.69, 43.06], [-2.84, 9.14, 42.18], [-4.26, 7.77, 40.81], [-4.74, 9.68, 39.54], [-2.83, 9.13, 38.23], [-4.25, 7.77, 36.88], [-4.75, 9.67, 35.68], [-2.8, 9.13, 34.21], [-4.28, 7.86, 33.39], [8.53, 5.85, 45.21], [6.64, 6.4, 45.02], [6.64, 6.4, 43.06], [8.53, 5.85, 42.18], [7.11, 4.48, 40.81], [6.64, 6.4, 39.54], [8.54, 5.85, 38.22], [7.11, 4.49, 36.89], [6.64, 6.42, 35.68], [8.49, 5.89, 34.12], [7.07, 4.54, 33.49], [6.16, 8.31, 45.21], [4.27, 8.86, 45.02], [4.27, 8.87, 43.06], [6.16, 8.32, 42.18], [4.74, 6.95, 40.81], [4.27, 8.86, 39.54], [6.17, 8.31, 38.24], [4.74, 6.94, 36.88], [4.29, 8.85, 35.68], [6.17, 8.31, 34.2], [4.83, 6.92, 33.39]], "largest_force_eV_per_A": 0.016}, "notes_on_the_results": {"warnings": ["Alone, the slab of SrIn₂P₂ has states deep in its gap, as a face that isn't fully reconstructed does. Its bare levels, the dipole and the work may therefore be far from a real surface's, and so may the line-up where the crystals hardly bond.", "The Fermi level has reached r²SCAN's own valence band, whose carriers hold it back, so the barriers are less sure. The edges are read just behind the relaxed atoms.", "Hf₃Al₃C₅ has few states at its Fermi level, which its faces, strain or doping can therefore move, and it's calculated without spin–orbit coupling."]}, "run_times": ["structure search with the learned potential PET-MAD and D3 (278 atoms): 418 s on 16 vCPUs (AMD EPYC).", "r²SCAN+rVV10 potentials and edges of a bulk crystal in our DFT code (10 atoms): 7 s on 16 vCPUs (Intel Xeon).", "HSE06 band edges of a bulk crystal in our DFT code (10 atoms): 7 s on 16 vCPUs (AMD EPYC).", "r²SCAN+rVV10 relaxation of a slab in our DFT code, 5 runs (135 to 278 atoms): 171 to 2,312 s each on 16 vCPUs (Intel Xeon).", "r²SCAN+rVV10 single point of a slab in our DFT code, 4 runs (135 to 278 atoms): 120 to 582 s each on 16 vCPUs (Intel Xeon).", "r²SCAN+rVV10 single point of a slab in our DFT code, 2 runs (135 to 278 atoms): 245 to 749 s each on 60 vCPUs (Intel Xeon)."]}